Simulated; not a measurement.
{"formula": "Ge(SO4)2", "space_group": "R3", "property": "orbital make-up of the electronic states", "method": {"name": "r²SCAN, with Löwdin's projections of the states", "program": "our DFT code", "known_error": "In our tests on 61 crystals, our DFT code and VASP agreed within 0.05 eV on a centre and 1 point on a share nine times in ten, but another choice of orbitals often changes a share by 10 to 60% of itself, and typically moves a centre by 0.1 eV, or by 0.3 for an early metal's d and 0.7 for a metal's p."}, "notes": ["Our DFT code projects the states on free atoms' orbitals, made orthogonal by Löwdin's method, and our own script averages over energy, so counts and shares are approximate.", "A shell's centre is the mean energy of the middle 80% of its filled states, over all its element's atoms, and its marks are the means around their 10% and 90% points. Its count includes its share of the bonds, so a formally empty shell has one too.", "Energies are from the valence-band top, and states are counted down to −12 eV, or −17 for Ge 4s. A shell may have gaps between its marks, so its centre is a mean and needn't be a level. Weight in a distant band can pull a mark far out, and the centre too.", "The shares of the highest filled and the lowest empty state are means over any states that are degenerate with them. Those within 0.3 eV can differ, since a flatter band nearby can outweigh that state.", "The rest of the states lies in shells that aren't named, such as most elements' outer s, or in no orbital, as between the atoms.", "The remaining notes are on the crystal's structure and ground state.", "The gap in r²SCAN is typically 20 to 30% too narrow, by our tests."], "caution": "Some of these results are doubtful; see the notes after them.", "structure": {"cell": {"a": 7.937, "c": 21.949}, "sites": [["Ge", "3a", 0, 0, 0], ["Ge", "3a", 0, 0, 0.2032], ["Ge", "3a", 0, 0, 0.4934], ["S", "9b", 0.0089, 0.2853, 0.1001], ["S", "9b", 0.0434, 0.6689, 0.2652], ["O", "9b", 0.03, 0.1953, 0.4372], ["O", "9b", 0.0438, 0.8257, 0.5406], ["O", "9b", 0.0696, 0.2168, 0.1552], ["O", "9b", 0.0796, 0.5247, 0.4298], ["O", "9b", 0.0885, 0.2293, 0.0456], ["O", "9b", 0.1736, 0.7309, 0.9149], ["O", "9b", 0.1884, 0.7701, 0.3095], ["O", "9b", 0.197, 0.7471, 0.6156]], "relaxed_in": "r²SCAN", "starting_structure": "a guess, made by putting other elements into another crystal's structure, and relaxing or resizing it with learned potentials"}, "values": {"filled_shells": {"Ge 4s": {"electrons_per_atom": 0.6, "centre_eV": -10.47, "lower_mark_eV": -12.4, "upper_mark_eV": -3.8}, "Ge 4p": {"electrons_per_atom": 1.1, "centre_eV": -7.67, "lower_mark_eV": -10.3, "upper_mark_eV": -3.1}, "S 3p": {"electrons_per_atom": 1.3, "centre_eV": -6.26, "lower_mark_eV": -9.1, "upper_mark_eV": -2.7}, "O 2p": {"electrons_per_atom": 4.8, "centre_eV": -2.96, "lower_mark_eV": -7.8, "upper_mark_eV": -0.4}}, "shares_within_0.3_eV_of_the_valence_band_top_percent": {"O 2p": 98, "S 3p": 1, "the rest": 1}, "shares_within_0.3_eV_of_the_conduction_band_bottom_percent": {"Ge 4s": 42, "O 2p": 21, "S 3p": 7, "Ge 4p": 1, "the rest": 29}, "shares_of_the_highest_filled_state_percent": {"O 2p": 98, "S 3p": 1, "the rest": 1}, "shares_of_the_lowest_empty_state_percent": {"Ge 4s": 43, "O 2p": 19, "S 3p": 7, "the rest": 31}}, "ground_state": {"method": "r²SCAN", "program": "our DFT code", "energy_above_hull_meV_per_atom": 24, "magnetic_order": "none"}, "notes_on_the_results": {"notes": ["What a shell has below the lowest energy that is counted, as in the 2s bands of N, O and F, is left out, so its count can be short. That limit may run through a band here, so the marks and centres of Ge 4p may depend on it.", "The remaining notes are on the crystal's structure and ground state.", "The crystal lies 24 meV per atom above another structure of this formula, one from our own calculations in space group P-3, whose strongest bonds, judged by their lengths, form layers."]}, "run_times": {"this_property": ["Our DFT code, r²SCAN single point with density of states (33 atoms, 4×4×4 k-mesh, 9×9×9 k-mesh for the density of states): 98 s on 16 vCPUs (AMD EPYC)."]}}